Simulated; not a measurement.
{"material": "Pm-3m CsAu(110) on P2₁/m ZrS₃(001)", "family": "junctions of semiconductors and insulators", "design": {"substrate": "ZrS3", "film": "CsAu", "fit": 1}, "method": "One abrupt interface between two stoichiometric slabs in vacuum, at 0 K, with the film strained to the substrate. Indices are on the axes of each space group's standard setting. Each crystal was relaxed beforehand in r²SCAN+rVV10 in VASP. The learned potential PET-MAD ranked its faces and endings, and with D3 chose the arrangement, and but for magnetic metals and some other magnets set the film's thinning and inner displacements and each slab's far face, which DFT holds as they are. r²SCAN+rVV10 in our DFT code (PAW, 480 eV, dipole correction) relaxed up to 6 Å on each side of the interface, and the same atoms of each slab alone, for up to three pairs of endings. The values are those of the pair with the highest work of separation less the cost of its two cuts, which is the potential's less what the bare slabs gain in DFT. Band edges are those of the unstrained bulk crystals in HSE06, plus any spin–orbit shift from r²SCAN in VASP, lined up by the atoms' potentials in each slab's middle, and followed to the interface along any field there.", "check_against_measurements": {"summary": "The valence offsets were compared with published measurements on 103 pairs, whatever face was measured, and the conduction offsets on 40, many of them derived from measured gaps. They were 0.91 and 0.93 eV off (root mean square). Half of the valence offsets were within 0.38 eV, but 19 missed by over 1 eV, and the worst by 3.9 eV. Sorted afterwards, those with a face that is said to be made neutral by a partly filled plane, or with a warning of a field, did no better than predicting no change, and those with a gap of over 6 eV were about 1.2 eV off. The work and the dipole are unchecked. About a fifth of the library was added after this comparison: most of its magnets, ordered alloys and semimetals, every crystal of over 24 atoms, and those with Pr, Nd or a noble gas.", "properties": {"valence offset": {"bar": "missed, with a mean error in a change of 0.92 eV, against a bar of 0.35 and 1.76 for predicting no change", "least_change_taken_as_resolved": "0.95 eV"}, "conduction offset": {"bar": "missed, with a mean error in a change of 0.70 eV, against a bar of 0.35 and 1.42 for predicting no change", "least_change_taken_as_resolved": "0.95 eV"}}}, "warnings": ["Nothing tests how far the two crystals would react in time, or whether this interface could be grown. Other faces, endings or oxygen contents can give very different values."], "caution": "Some of these results are doubtful; see the notes after them.", "substrate": {"formula": "ZrS3", "space_group": "P2_1/m", "lattice_lengths_A": [5.143, 3.637, 9.022], "face": "(001)", "cells_in_the_ending": 1, "outer_planes_before_relaxing": "S₂, Zr at 1.6 Å, S at 2.5 Å", "on_the_relaxed_bare_face": "each element's outermost atom lies at a depth of 0.0 Å for S and 1.6 Å for Zr", "hse06_gap_eV": 1.97, "r2scan_rvv10_gap_without_spin_orbit_coupling_eV": 1.43, "spin_orbit_coupling_included": true, "bare_ionisation_energy_eV": 6.61, "bare_electron_affinity_eV": 4.64}, "film": {"formula": "CsAu", "space_group": "Pm-3m", "lattice_lengths_A": [4.21, 4.21, 4.21], "face": "(110)", "cells_in_the_ending": 1, "outer_planes_before_relaxing": "CsAu, CsAu at 3.0 Å", "on_the_relaxed_bare_face": "each element's outermost atom lies at a depth of 0.0 Å for Cs and 0.2 Å for Au", "note": "The lattice lengths are the unstrained crystal's, and the bare levels the strained film's.", "hse06_gap_eV": 1.07, "r2scan_rvv10_gap_without_spin_orbit_coupling_eV": 1.21, "spin_orbit_coupling_included": true, "bare_ionisation_energy_eV": 3.44, "bare_electron_affinity_eV": 2.37}, "fit": "3 cells of CsAu(110) on 4 of ZrS₃(001), with [1-11] along [010], in 74.8 Å² and 144 atoms; the film is strained by −0.2% and −0.2% in the plane and +0.1% along its normal", "values": {"valence_offset_eV": 2.33, "conduction_offset_eV": 1.44, "work_of_separation_J_per_m2": 0.32, "shortest_distance_across_A": 3.27, "interface_dipole_eV": -0.84, "alignment": "a broken gap (type III), with the lower conduction edge in ZrS₃ and the higher valence edge in CsAu"}, "standard_errors": {"valence_offset_eV": 0.2, "conduction_offset_eV": 0.2, "interface_dipole_eV": 0.2}, "definitions": {"valence_offset_eV": "The film's valence edge less the substrate's.", "conduction_offset_eV": "The film's conduction edge less the substrate's.", "work_of_separation_J_per_m2": "The energy to part the interface into two relaxed slabs, with the film still strained.", "shortest_distance_across_A": "The shortest distance between an atom of the substrate and one of the film.", "interface_dipole_eV": "How far joining raises the film's levels against the substrate's, from where a common vacuum level puts them.", "standard_errors": "Rough allowances for tied endings, a field in a slab, charge in r²SCAN's bands or a semimetal's gap on the k-mesh. They aren't statistical, and leave out the method's own error."}, "search": ["the learned potential PET-MAD, with D3's dispersion, relaxed 32 placings, and has a work of separation of 0.51 J/m² for this one", "ZrS₃ ends, before relaxing and in one cell of its face, in S₂, Zr at 1.6 Å, S at 2.5 Å", "CsAu ends, before relaxing and in one cell of its face, in CsAu, CsAu at 3.0 Å"], "other_endings": [], "bonding": "shortest distance across 3.27 Å (Au–S, the film's atom first); contacts within 1.17 times their covalent radii and 0.7 Å of both atoms' shortest: Cs–S 10.7 per nm² at 3.48–3.94 Å", "structure": {"cell_A": [[7.273, 0.0, 0.0], [0.0, 10.286, 0.0], [0.0, 0.0, 61.44]], "symbols": "S S Zr S S Zr S S S S Zr S S Zr S S S S Zr S S Zr S S S S Zr S S Zr S S S S Zr S S Zr S S S S Zr S S Zr S S S S Zr S S Zr S S S S Zr S S Zr S S S S Zr S S Zr S S S S Zr S S Zr S S S S Zr S S Zr S S S S Zr S S Zr S S Cs Au Cs Au Cs Au Cs Au Cs Au Cs Au Cs Au Cs Au Cs Au Cs Au Cs Au Cs Au Cs Au Cs Au Cs Au Cs Au Cs Au Cs Au Cs Au Cs Au Cs Au Cs Au Cs Au Cs Au", "substrate_atoms": 96, "positions_from_the_learned_potential_A": [[0.91, 5.06, 6.71], [0.9, 1.98, 6.72], [2.73, 0.95, 8.29], [2.73, 3.52, 9.2], [0.91, 0.94, 10.15], [0.91, 3.52, 11.06], [2.73, 2.47, 12.62], [2.73, 4.54, 12.64], [0.91, 1.09, 15.66], [0.91, 3.15, 15.68], [2.73, 2.11, 17.24], [2.73, 4.68, 18.14], [0.91, 2.11, 19.11], [0.91, 4.68, 20.01], [2.73, 3.64, 21.57], [2.73, 0.56, 21.59], [0.91, 2.25, 24.61], [0.91, 4.31, 24.63], [2.73, 3.27, 26.19], [2.74, 0.7, 27.1], [0.91, 3.27, 28.07], [0.94, 0.7, 28.95], [2.73, 4.85, 30.58], [2.74, 1.74, 30.54], [0.91, 10.2, 6.71], [0.9, 7.12, 6.72], [2.73, 6.09, 8.29], [2.73, 8.66, 9.2], [0.91, 6.08, 10.15], [0.91, 8.66, 11.06], [2.73, 7.62, 12.62], [2.73, 9.68, 12.64], [0.91, 6.23, 15.66], [0.91, 8.29, 15.68], [2.73, 7.25, 17.24], [2.73, 9.82, 18.14], [0.91, 7.25, 19.11], [0.91, 9.82, 20.01], [2.73, 8.78, 21.57], [2.73, 5.7, 21.59], [0.91, 7.39, 24.61], [0.91, 9.46, 24.63], [2.73, 8.42, 26.19], [2.72, 5.84, 27.11], [0.91, 8.41, 28.06], [0.89, 5.85, 28.94], [2.76, 9.96, 30.56], [2.7, 6.92, 30.48], [4.55, 5.06, 6.71], [4.54, 1.98, 6.72], [6.36, 0.95, 8.29], [6.36, 3.52, 9.2], [4.54, 0.94, 10.15], [4.55, 3.52, 11.06], [6.36, 2.47, 12.62], [6.36, 4.54, 12.64], [4.55, 1.09, 15.66], [4.55, 3.15, 15.68], [6.36, 2.11, 17.24], [6.36, 4.68, 18.14], [4.55, 2.11, 19.11], [4.55, 4.68, 20.01], [6.36, 3.64, 21.57], [6.36, 0.56, 21.59], [4.55, 2.25, 24.61], [4.55, 4.31, 24.63], [6.36, 3.27, 26.19], [6.37, 0.71, 27.11], [4.55, 3.27, 28.06], [4.55, 0.71, 28.95], [6.36, 4.8, 30.53], [6.38, 1.7, 30.58], [4.55, 10.2, 6.71], [4.54, 7.12, 6.72], [6.36, 6.09, 8.29], [6.36, 8.66, 9.2], [4.54, 6.08, 10.15], [4.55, 8.66, 11.06], [6.36, 7.62, 12.62], [6.36, 9.68, 12.64], [4.55, 6.23, 15.66], [4.55, 8.29, 15.68], [6.36, 7.25, 17.24], [6.36, 9.82, 18.14], [4.55, 7.25, 19.11], [4.55, 9.82, 20.01], [6.36, 8.78, 21.57], [6.36, 5.7, 21.59], [4.55, 7.39, 24.61], [4.55, 9.46, 24.63], [6.36, 8.42, 26.19], [6.36, 5.85, 27.1], [4.55, 8.42, 28.06], [4.55, 5.84, 28.95], [6.39, 9.92, 30.49], [6.34, 6.86, 30.56], [1.0, 8.54, 54.73], [7.06, 1.68, 54.56], [5.85, 10.26, 51.68], [2.21, 10.26, 51.76], [1.0, 8.54, 48.75], [7.06, 1.68, 48.75], [5.85, 10.26, 45.77], [2.21, 10.26, 45.77], [1.0, 8.54, 42.79], [7.06, 1.68, 42.79], [5.85, 10.26, 39.81], [2.21, 10.26, 39.81], [0.99, 8.53, 36.87], [7.06, 1.69, 36.86], [5.71, 0.0, 33.84], [2.07, 10.23, 34.1], [3.42, 1.68, 54.73], [2.21, 5.11, 54.56], [1.0, 3.4, 51.68], [4.63, 3.4, 51.76], [3.42, 1.68, 48.75], [2.21, 5.11, 48.75], [1.0, 3.4, 45.77], [4.63, 3.4, 45.77], [3.42, 1.68, 42.79], [2.21, 5.11, 42.79], [1.0, 3.4, 39.81], [4.63, 3.4, 39.81], [3.41, 1.71, 36.8], [2.21, 5.1, 36.85], [0.96, 3.38, 33.47], [4.6, 3.42, 34.02], [5.85, 5.11, 54.73], [4.63, 8.54, 54.56], [3.42, 6.83, 51.68], [7.06, 6.83, 51.76], [5.85, 5.11, 48.75], [4.63, 8.54, 48.75], [3.42, 6.83, 45.77], [7.06, 6.83, 45.77], [5.85, 5.11, 42.79], [4.63, 8.54, 42.79], [3.42, 6.83, 39.81], [7.06, 6.83, 39.81], [5.87, 5.09, 36.78], [4.62, 8.53, 36.92], [3.53, 6.84, 33.8], [7.16, 6.86, 34.08]], "relaxed_positions_A": [[0.91, 5.06, 6.71], [0.9, 1.98, 6.72], [2.73, 0.95, 8.29], [2.73, 3.52, 9.2], [0.91, 0.94, 10.15], [0.91, 3.52, 11.06], [2.73, 2.47, 12.62], [2.73, 4.54, 12.64], [0.91, 1.09, 15.66], [0.91, 3.15, 15.68], [2.73, 2.11, 17.24], [2.73, 4.68, 18.14], [0.91, 2.11, 19.11], [0.91, 4.68, 20.01], [2.73, 3.64, 21.57], [2.73, 0.56, 21.59], [0.91, 2.25, 24.61], [0.91, 4.31, 24.63], [2.73, 3.27, 26.19], [2.74, 0.7, 27.08], [0.91, 3.27, 28.06], [0.94, 0.7, 28.96], [2.72, 4.85, 30.58], [2.73, 1.76, 30.54], [0.91, 10.2, 6.71], [0.9, 7.12, 6.72], [2.73, 6.09, 8.29], [2.73, 8.66, 9.2], [0.91, 6.08, 10.15], [0.91, 8.66, 11.06], [2.73, 7.62, 12.62], [2.73, 9.68, 12.64], [0.91, 6.23, 15.66], [0.91, 8.29, 15.68], [2.73, 7.25, 17.24], [2.73, 9.82, 18.14], [0.91, 7.25, 19.11], [0.91, 9.82, 20.01], [2.73, 8.78, 21.57], [2.73, 5.7, 21.59], [0.91, 7.39, 24.61], [0.91, 9.46, 24.63], [2.73, 8.42, 26.19], [2.72, 5.84, 27.09], [0.91, 8.42, 28.06], [0.88, 5.85, 28.95], [2.74, 9.97, 30.57], [2.69, 6.92, 30.48], [4.55, 5.06, 6.71], [4.54, 1.98, 6.72], [6.36, 0.95, 8.29], [6.36, 3.52, 9.2], [4.54, 0.94, 10.15], [4.55, 3.52, 11.06], [6.36, 2.47, 12.62], [6.36, 4.54, 12.64], [4.55, 1.09, 15.66], [4.55, 3.15, 15.68], [6.36, 2.11, 17.24], [6.36, 4.68, 18.14], [4.55, 2.11, 19.11], [4.55, 4.68, 20.01], [6.36, 3.64, 21.57], [6.36, 0.56, 21.59], [4.55, 2.25, 24.61], [4.55, 4.31, 24.63], [6.36, 3.27, 26.19], [6.37, 0.71, 27.1], [4.55, 3.27, 28.07], [4.54, 0.71, 28.97], [6.36, 4.8, 30.54], [6.38, 1.7, 30.58], [4.55, 10.2, 6.71], [4.54, 7.12, 6.72], [6.36, 6.09, 8.29], [6.36, 8.66, 9.2], [4.54, 6.08, 10.15], [4.55, 8.66, 11.06], [6.36, 7.62, 12.62], [6.36, 9.68, 12.64], [4.55, 6.23, 15.66], [4.55, 8.29, 15.68], [6.36, 7.25, 17.24], [6.36, 9.82, 18.14], [4.55, 7.25, 19.11], [4.55, 9.82, 20.01], [6.36, 8.78, 21.57], [6.36, 5.7, 21.59], [4.55, 7.39, 24.61], [4.55, 9.46, 24.63], [6.36, 8.42, 26.19], [6.35, 5.85, 27.08], [4.55, 8.42, 28.06], [4.55, 5.84, 28.97], [6.4, 9.91, 30.48], [6.35, 6.87, 30.56], [0.99, 8.53, 54.62], [7.05, 1.68, 54.45], [5.84, 10.25, 51.57], [2.2, 10.25, 51.66], [0.99, 8.54, 48.64], [7.05, 1.68, 48.64], [5.84, 10.25, 45.66], [2.2, 10.25, 45.66], [0.99, 8.54, 42.68], [7.05, 1.68, 42.68], [5.84, 10.25, 39.7], [2.2, 10.25, 39.7], [0.99, 8.53, 36.76], [7.06, 1.69, 36.7], [5.69, -0.01, 33.87], [2.04, 10.17, 33.75], [3.42, 1.68, 54.62], [2.2, 5.11, 54.45], [0.99, 3.39, 51.57], [4.62, 3.39, 51.66], [3.41, 1.68, 48.64], [2.2, 5.11, 48.64], [0.99, 3.39, 45.66], [4.63, 3.39, 45.66], [3.41, 1.68, 42.68], [2.2, 5.11, 42.68], [0.99, 3.39, 39.7], [4.63, 3.39, 39.7], [3.39, 1.69, 36.72], [2.2, 5.09, 36.69], [0.96, 3.38, 33.62], [4.6, 3.39, 33.76], [5.84, 5.1, 54.62], [4.62, 8.53, 54.45], [3.42, 6.82, 51.57], [7.05, 6.82, 51.66], [5.84, 5.11, 48.64], [4.63, 8.54, 48.64], [3.41, 6.82, 45.66], [7.05, 6.82, 45.66], [5.84, 5.11, 42.68], [4.63, 8.54, 42.68], [3.41, 6.82, 39.7], [7.05, 6.82, 39.7], [5.87, 5.1, 36.71], [4.62, 8.53, 36.8], [3.55, 6.81, 33.84], [7.2, 6.9, 33.73]], "largest_force_eV_per_A": 0.024}, "notes_on_the_results": {"warnings": ["In r²SCAN's narrower gaps the two crystals' bands overlap, so charge that passes between them may make the offsets too small."]}, "run_times": ["structure search with the learned potential PET-MAD and D3 (144 atoms): 150 s on 16 vCPUs (AMD EPYC).", "r²SCAN+rVV10 potentials and edges of a bulk crystal in our DFT code, 2 runs (2 to 8 atoms): 4 to 8 s each on 16 vCPUs (AMD EPYC).", "HSE06 band edges of a bulk crystal in our DFT code, 2 runs (2 to 8 atoms): 5 to 9 s each on 16 vCPUs (AMD EPYC).", "r²SCAN+rVV10 relaxation of a slab in our DFT code, 3 runs (48 to 144 atoms): 29 to 336 s each on 16 vCPUs (AMD EPYC, Intel Xeon).", "r²SCAN+rVV10 single point of a slab in our DFT code, 3 runs (48 to 144 atoms): 26 to 177 s each on 16 vCPUs (AMD EPYC, Intel Xeon)."]}